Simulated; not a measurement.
{"title": "Ordered monolayers of R–SO₃H (R = 1H,1H,2H,2H-perfluorodecyl) on bare RuAl(110)", "method": "Plane-wave PAW DFT in VASP 6.6.1, at 0 K with no vibrations. rev-vdW-DF2 relaxed the structures, and r²SCAN+rVV10, optB88-vdW and BEEF-vdW are single points on those. The three vdW-DFs use VASP's recommended PAW datasets at 500 eV, and r²SCAN+rVV10 harder ones at 600 eV. The single points have real-space projectors, a dipole correction and on a metal a finer mesh of k-points than the relaxations. Smearing is Gaussian, of 0.15 eV on a metal and otherwise 0.03, and energies are extrapolated to none. At each density, rigid molecules with extended chains were packed from random starts, the learned potential PET-MAD-S with D3 relaxed and varied the best of those, and DFT relaxed the lowest few. The free molecule is the lowest of up to four conformers, with its chain extended.", "known_errors": "This kind of calculation missed our marks against measured monolayers, each of which was compared at its measured density, or else at the one with the lowest energy per molecule. For 33 layers the change of work function was off by 0.5 to 0.6 eV (69 to 87%, by the functional), mostly too negative, which is about as poor as guessing one value. Only 8 of those were measured from a clean face, and there rev-vdW-DF2 was off by 0.4 eV (56%). The tilts of 22 were off by 23° (109%), mostly too large. The thicknesses of 13 were off by 18%, and the densities of 18 by 19%, both mostly too small. The energies are unchecked. A second, harder search of 55 random layers found a packing over 0.1 eV lower for 3 of them, by up to 0.3 eV (16%). It moved their changes of work function, which depend strongly on the packing, by about 0.14 eV (12%) on average, and by up to 1.6 eV. Finer k-points moved 16 layers' energies by at most 0.02 eV (0.3% on average). The layer is a perfect crystal with at most three molecules in its cell, on a flat face. So small a cell can space the heads unevenly, which overstates a layer's crowding. A real layer has disordered chains, domains and pinholes, and may rebuild the face, as thiolates do on Cu, Ag and Au by binding adatoms. The search started from the stated form of the head, with acidic protons free to move, so another form may be lower. No barrier to forming the layer, or to its falling apart, was calculated. The energies leave out the entropy that a gas loses on binding, and any solvent, so they don't by themselves say which density forms. ", "face": {"name": "bare RuAl(110)", "made": "The slab was cut from the bulk crystal, with 4 atomic layers. The lowest 2 are held at the bulk's places. It keeps the lattice constants of r²SCAN+rVV10, and was relaxed again in each layer's own cell.", "caveat": "In r²SCAN+rVV10 this slab is slightly lower with weak magnetic moments, which may be an artefact of the functional."}, "molecule": {"formula": "C₁₀H₅F₁₇O₃S", "smiles": "OS(=O)(=O)CCC(F)(F)C(F)(F)C(F)(F)C(F)(F)C(F)(F)C(F)(F)C(F)(F)C(F)(F)F", "R": "1H,1H,2H,2H-perfluorodecyl"}, "equation": "R–SO₃H → RSO₃* + ½ H₂", "notation": "* marks what is on the face, and a negative energy is downhill from the clean face and the gas. A tilt is from the face's normal, and the thickness runs from the clean face's highest atom to each molecule's highest, both other than H, and is averaged over the cell's molecules. The change of work function is that of the vacuum level over the face, against that under the slab.", "layers": [{"molecules_per_nm²": 3.19, "area_per_molecule_Å²": 31.3, "molecules_in_the_cell": 2, "k_points": "4×8", "energy_of_the_equation_per_molecule_eV": {"rev-vdW-DF2": -2.37, "r²SCAN+rVV10": -2.63, "optB88-vdW": -2.95, "BEEF-vdW": -2.28}, "energy_per_area_in_rev-vdW-DF2_eV_per_nm²": -7.6, "change_of_work_function_eV": {"rev-vdW-DF2": 0.48, "r²SCAN+rVV10": 0.51, "optB88-vdW": 0.52, "BEEF-vdW": 0.64}, "work_function_of_the_clean_slab_eV": {"rev-vdW-DF2": 4.97, "r²SCAN+rVV10": 4.82, "optB88-vdW": 4.92, "BEEF-vdW": 4.91}, "tilt_of_each_tail_degrees": [37, 38], "thickness_Å": 14.4, "gauche_bonds_within_the_cell's_tails": 0, "each_molecule's_bonds_to_the_face_Å": ["O–Ru 2.16, O–Ru 2.17", "O–Al 2.00, O–Ru 2.19, O–Ru 2.33"], "packings_relaxed_with_the_potential": 80, "DFT's_other_packings_above_it_eV_per_molecule": [0.05, 0.05]}, {"molecules_per_nm²": 2.66, "area_per_molecule_Å²": 37.6, "molecules_in_the_cell": 1, "k_points": "6×8", "energy_of_the_equation_per_molecule_eV": {"rev-vdW-DF2": -2.31, "r²SCAN+rVV10": -2.61, "optB88-vdW": -2.86, "BEEF-vdW": -2.19}, "energy_per_area_in_rev-vdW-DF2_eV_per_nm²": -6.1, "change_of_work_function_eV": {"rev-vdW-DF2": -0.39, "r²SCAN+rVV10": -0.41, "optB88-vdW": -0.36, "BEEF-vdW": -0.25}, "work_function_of_the_clean_slab_eV": {"rev-vdW-DF2": 4.94, "r²SCAN+rVV10": 4.81, "optB88-vdW": 4.91, "BEEF-vdW": 4.91}, "tilt_of_each_tail_degrees": [51], "thickness_Å": 12.7, "gauche_bonds_within_the_cell's_tails": 0, "each_molecule's_bonds_to_the_face_Å": ["O–Al 2.01, O–Ru 2.24, O–Ru 2.36"], "packings_relaxed_with_the_potential": 80, "DFT's_other_packings_above_it_eV_per_molecule": [0.08, 0.14]}, {"molecules_per_nm²": 2.28, "area_per_molecule_Å²": 43.9, "molecules_in_the_cell": 2, "k_points": "4×5", "energy_of_the_equation_per_molecule_eV": {"rev-vdW-DF2": -2.24, "r²SCAN+rVV10": -2.48, "optB88-vdW": -2.76, "BEEF-vdW": -2.06}, "energy_per_area_in_rev-vdW-DF2_eV_per_nm²": -5.1, "change_of_work_function_eV": {"rev-vdW-DF2": -0.29, "r²SCAN+rVV10": -0.31, "optB88-vdW": -0.27, "BEEF-vdW": -0.19}, "work_function_of_the_clean_slab_eV": {"rev-vdW-DF2": 4.95, "r²SCAN+rVV10": 4.82, "optB88-vdW": 4.93, "BEEF-vdW": 4.92}, "tilt_of_each_tail_degrees": [57, 55], "thickness_Å": 11.4, "gauche_bonds_within_the_cell's_tails": 0, "each_molecule's_bonds_to_the_face_Å": ["O–Al 1.99, O–Ru 2.25, O–Ru 2.29", "O–Al 2.02, O–Ru 2.24, O–Ru 2.43"], "packings_relaxed_with_the_potential": 80, "DFT's_other_packings_above_it_eV_per_molecule": [0.01, 0.03]}], "between_the_densities": {"molecules_per_nm²_with_the_lowest_energy_per_molecule": {"rev-vdW-DF2": 3.19, "r²SCAN+rVV10": 3.19, "optB88-vdW": 3.19, "BEEF-vdW": 3.19}, "one_density_is_within_0.05_eV_of_the_lowest_in_every_method": true, "energy_of_each_added_molecule_eV": {"from 2.28 to 2.66 per nm²": {"rev-vdW-DF2": -2.7, "r²SCAN+rVV10": -3.4, "optB88-vdW": -3.4, "BEEF-vdW": -3.0}, "from 2.66 to 3.19 per nm²": {"rev-vdW-DF2": -2.7, "r²SCAN+rVV10": -2.8, "optB88-vdW": -3.4, "BEEF-vdW": -2.7}}, "note": "An added molecule's energy is a small difference between two layers, which magnifies their errors several times."}, "structure_of_one_layer": {"molecules_per_nm²": 3.19, "cell_Å": [[-8.93, 8.42, 0.0], [-2.977, -4.21, 0.0], [0.0, 0.0, 42.0]], "atoms_Å": ["Ru -2.98 2.10 1.00 held", "Al -4.47 4.21 1.00 held", "Ru -5.95 4.21 3.10 held", "Al -7.44 2.10 3.10 held", "Ru -8.92 2.11 5.20", "Al -7.42 4.22 5.24", "Ru -8.89 4.23 7.36", "Al -7.42 6.35 7.27", "Ru -8.93 6.31 1.00 held", "Al -1.49 0.00 1.00 held", "Ru -2.98 0.00 3.10 held", "Al -4.47 -2.10 3.10 held", "Ru -2.96 2.10 5.25", "Al -4.45 0.00 5.19", "Ru -5.97 0.03 7.25", "Al -4.47 2.10 7.33", "Ru -2.98 -2.10 1.00 held", "Al -4.47 0.00 1.00 held", "Ru -5.95 0.00 3.10 held", "Al -4.47 2.10 3.10 held", "Ru -5.95 2.11 5.20", "Al -4.48 4.21 5.19", "Ru -5.95 4.22 7.42", "Al -7.44 2.11 7.27", "Ru -8.93 2.10 1.00 held", "Al -10.42 4.21 1.00 held", "Ru 0.00 0.00 3.10 held", "Al -1.49 -2.10 3.10 held", "Ru -3.01 -2.13 5.24", "Al -1.51 -0.02 5.21", "Ru -2.99 -0.03 7.34", "Al -4.50 -2.07 7.51", "Ru -5.95 2.10 1.00 held", "Al -7.44 4.21 1.00 held", "Ru -8.93 4.21 3.10 held", "Al -7.44 6.31 3.10 held", "Ru -8.93 6.31 5.20", "Al -10.41 4.21 5.21", "Ru -3.00 -4.24 7.31", "Al -1.50 -2.15 7.28", "O -8.74 4.17 9.51", "S -7.52 4.30 10.37", "O -6.25 4.39 9.57", "O -7.62 5.37 11.34", "C -7.41 2.74 11.23", "C -6.28 2.82 12.26", "C -6.17 1.54 13.07", "F -7.39 1.20 13.62", "F -5.78 0.48 12.28", "C -5.13 1.70 14.23", "F -3.93 2.02 13.64", "F -5.54 2.76 15.00", "C -4.90 0.46 15.17", "F -6.11 0.02 15.62", "F -4.31 -0.52 14.42", "C -4.01 0.78 16.43", "F -4.68 1.67 17.21", "F -2.85 1.35 15.99", "C -3.66 -0.47 17.32", "F -3.10 -1.44 16.55", "F -4.83 -0.93 17.85", "C -2.67 -0.16 18.51", "F -1.48 0.24 17.98", "F -3.19 0.86 19.26", "C -2.40 -1.37 19.46", "F -1.88 -2.41 18.74", "F -3.58 -1.77 20.03", "C -1.40 -1.08 20.63", "F -0.19 -0.73 20.17", "F -1.87 -0.11 21.44", "F -1.27 -2.22 21.36", "H -8.39 2.57 11.69", "H -7.24 1.96 10.46", "H -5.31 3.00 11.77", "H -6.47 3.65 12.95", "O -2.61 -0.25 9.64", "S -1.44 0.59 9.97", "O -0.14 0.04 9.50", "O -1.63 2.00 9.50", "C -1.27 0.69 11.75", "C -0.42 -0.46 12.29", "C -0.06 -0.19 13.73", "F 0.54 1.05 13.84", "F -1.19 -0.16 14.52", "C 0.92 -1.24 14.34", "F 0.43 -2.49 14.07", "F 2.13 -1.10 13.71", "C 1.13 -1.14 15.89", "F 1.28 0.17 16.23", "F 0.01 -1.63 16.49", "C 2.38 -1.93 16.41", "F 3.51 -1.24 16.07", "F 2.41 -3.16 15.80", "C 2.36 -2.15 17.97", "F 1.35 -3.02 18.26", "F 2.12 -0.95 18.56", "C 3.70 -2.73 18.56", "F 3.99 -3.90 17.90", "F 4.70 -1.84 18.35", "C 3.64 -3.03 20.10", "F 2.62 -3.90 20.37", "F 3.42 -1.86 20.76", "C 4.94 -3.67 20.69", "F 5.17 -4.89 20.14", "F 6.02 -2.89 20.47", "F 4.78 -3.82 22.02", "H -0.80 1.67 11.93", "H -2.29 0.71 12.16", "H -0.95 -1.43 12.23", "H 0.51 -0.56 11.71"]}, "run_times": ["rev-vdW-DF2 relaxation of a molecule in VASP, with the learned potential PET-MAD-S choosing the steps, 3 runs (36 atoms): 554 to 1,291 s each on 32 vCPUs (AMD EPYC).", "single points of a molecule in VASP, in rev-vdW-DF2, optB88-vdW, BEEF-vdW (36 atoms): 1,272 s on 32 vCPUs (AMD EPYC).", "single points of a molecule in VASP, in r²SCAN+rVV10 (36 atoms): 409 s on 32 vCPUs (Intel Xeon).", "rev-vdW-DF2 relaxation of a molecule in VASP, with the learned potential PET-MAD-S choosing the steps (2 atoms): 160 s on 8 vCPUs (AMD EPYC).", "single points of a molecule in VASP, in rev-vdW-DF2, optB88-vdW, BEEF-vdW (2 atoms): 206 s on 8 vCPUs (AMD EPYC).", "single points of a molecule in VASP, in r²SCAN+rVV10 (2 atoms): 183 s on 8 vCPUs (AMD EPYC).", "search over packings with the learned potential PET-MAD-S and D3, 2 runs (110 to 126 atoms): 341 to 794 s each on 32 vCPUs (AMD EPYC, Intel Xeon).", "rev-vdW-DF2 relaxation in VASP, with the learned potential PET-MAD-S choosing the steps, 12 runs (56 to 126 atoms): 1,479 to 10,404 s each on 32 vCPUs (AMD EPYC, Intel Xeon).", "rev-vdW-DF2 relaxation in VASP, with the learned potential PET-MAD-S choosing the steps, 5 runs (24 to 40 atoms): 867 to 2,120 s each on 16 vCPUs (AMD EPYC, Intel Xeon).", "single points in VASP, in rev-vdW-DF2, optB88-vdW, BEEF-vdW, 7 runs (56 to 126 atoms): 2,282 to 10,478 s each on 32 vCPUs (AMD EPYC, Intel Xeon).", "single points in VASP, in rev-vdW-DF2, optB88-vdW, BEEF-vdW, 3 runs (24 to 40 atoms): 1,826 to 2,850 s each on 16 vCPUs (AMD EPYC, Intel Xeon).", "single points in VASP, in r²SCAN+rVV10, 6 runs (24 to 126 atoms): 2,411 to 14,518 s each on 32 vCPUs (AMD EPYC).", "single points in VASP, in rev-vdW-DF2, with spin, 3 runs (59 to 126 atoms): 975 to 3,873 s each on 32 vCPUs (AMD EPYC).", "search over packings with the learned potential PET-MAD-S and D3 (59 atoms): 284 s on 16 vCPUs (AMD EPYC)."]}